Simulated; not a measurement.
{"formula": "Ra2LuPoO6", "space_group": "Fm-3m", "property": "plasma frequency and Fermi velocity", "method": {"name": "r²SCAN", "program": "The DFT code and BoltzTraP2 26.3.1", "known_error": "In our tests on 28 metals, its plasma frequencies missed the measured ones by 13% in the median and were mostly too high, most of all in the magnets Fe and FeSn, at 1.7 and 2.6 times the measured."}, "notes": ["BoltzTraP2 interpolated the bands from 226 irreducible k-points. The sums over the Fermi surface are at 300 K, without spin–orbit coupling. The plasma frequency is Drude's, unscreened. All electrons are taken to have one mean free path λ, which isn't calculated. Correlations that make electrons heavier are left out.", "The remaining notes are on the crystal's structure and ground state.", "Nearly all the compounds of Po and Ra from which the hull is built are copies of like elements' compounds, so a missing competing phase is likelier than usual."], "values": {"plasma_frequency_eV": 2.4, "rms_fermi_velocity_1e5_m_per_s": 3.56, "resistivity_times_mean_free_path_1e-16_ohm_m2": 31.1}, "structure": {"cell": {"a": 8.694}, "sites": [["Ra", "8c", 0.25, 0.25, 0.25], ["Lu", "4a", 0, 0, 0], ["Po", "4b", 0.5, 0.5, 0.5], ["O", "24e", 0.2518, 0, 0]], "relaxed_in": "r²SCAN", "starting_structure": "a guess, made by putting other elements into another crystal's structure, with its cell estimated from like compounds, by learned potentials and a fit to DFT's volumes"}, "ground_state": {"method": "r²SCAN", "program": "dft", "energy_above_hull_meV_per_atom": 0, "magnetic_order": "none"}, "notes_on_the_results": {"notes": ["On their own k-mesh, these sums have 0.28 states per eV and atom at the Fermi level.", "The remaining notes are on the crystal's structure and ground state.", "The crystal's relaxation began in space group R-3 with 10 atoms in the primitive cell, and ended within 0.03 Å of the higher symmetry of space group Fm-3m."]}, "run_times": {"this_property": ["r²SCAN single point with band energies, 3 runs (10 atoms, 7×7×7 k-mesh): from 8 s (bands at 74 k-points) to 33 s (bands at 320 k-points) on 16 vCPUs (Intel Xeon), summing to 64 s.", "BoltzTraP2, band interpolation and Boltzmann transport, 2 runs (10 atoms, 1 band): 2 s (74 irreducible k-points) and 2 s (226 irreducible k-points) on 4 vCPUs (AMD EPYC).", "Together these used 17 vCPU-minutes."]}}